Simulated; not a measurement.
{"series": "Pairs of N on a site of O with a defect on a site of Y in bixbyite Y2O3, at the charge -2", "what_changes": "the partner", "about": "These values are gathered from the members' own records, and the series may have further members that aren't given here. A pair of members is compared in the methods that have both. The methods disagree on it if two put it in opposite orders, each by more than any stated margin, and it's otherwise too close to tell if one is within that margin. Signs are counted likewise. A percentage is null where the mean size is within the margin. Agreement between methods doesn't show that they're right.", "quantities": [{"quantity": "the relaxation volume with the Fermi level tied to the valence band's edge, in Å³", "methods_and_checks": ["Plane-wave PAW DFT, from supercells' stresses, with each method on its own lattice. Against measurements, and as a share of their mean size, HSE06 missed the volumes of 12 dopants in Si, Ge, GaAs and diamond by 20% on average, the pressure shifts of 16 levels in Si, Ge, GaAs and InP by 19%, and the traceless dipoles of 6 defects in Si and diamond by 26%, with every clear sign right. Most of those levels' shifts are largely the band's own. No other host was checked, and so no oxide or nitride."], "members": [{"member": "Ge on a site of Y", "HSE06": 11.4, "DD-r²SCAN": 11.2, "r²SCAN": 11.1}, {"member": "Si on a site of Y", "HSE06": 3.0, "DD-r²SCAN": 2.4, "r²SCAN": 2.5}], "agreement": {"margin": 0.7, "all methods": {"on_each_member's_sign": {"agree": 2, "disagree": 0}, "on_each_pair's_order": {"agree": 1, "disagree": 0}}, "DD-r²SCAN against HSE06": {"on_each_member's_sign": {"agree": 2, "disagree": 0}, "on_each_pair's_order": {"agree": 1, "disagree": 0}, "mean_difference": -0.4, "mean_absolute_difference_as_percent_of_the_mean_size": 5.6, "mean_absolute_difference_in_changes_between_members_as_percent_of_their_mean_size": 4.8}, "r²SCAN against HSE06": {"on_each_member's_sign": {"agree": 2, "disagree": 0}, "on_each_pair's_order": {"agree": 1, "disagree": 0}, "mean_difference": -0.4, "mean_absolute_difference_as_percent_of_the_mean_size": 5.6, "mean_absolute_difference_in_changes_between_members_as_percent_of_their_mean_size": 2.4}}}]}